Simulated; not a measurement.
{"series": "Pairs of C on a site of O with a defect on a site of O in monoclinic HfO2, at the charge +1", "what_changes": "the partner", "about": "These values are gathered from the members' own records, and the series may have further members that aren't given here. A pair of members is compared in the methods that have both. The methods disagree on it if two put it in opposite orders, each by more than any stated margin, and it's otherwise too close to tell if one is within that margin. Signs are counted likewise. A percentage is null where the mean size is within the margin. Agreement between methods doesn't show that they're right.", "quantities": [{"quantity": "the relaxation volume with the Fermi level tied to the conduction band's edge, in Å³", "methods_and_checks": ["Plane-wave PAW DFT, from supercells' stresses, with each method on its own lattice. Against measurements, and as a share of their mean size, HSE06 missed the volumes of 12 dopants in Si, Ge, GaAs and diamond by 20% on average, the pressure shifts of 16 levels in Si, Ge, GaAs and InP by 19%, and the traceless dipoles of 6 defects in Si and diamond by 26%, with every clear sign right. Most of those levels' shifts are largely the band's own. No other host was checked, and so no oxide or nitride."], "members": [{"member": "C on a site of O", "HSE06": 2.1, "DD-r²SCAN": 3.1, "r²SCAN": 2.9}, {"member": "N on a site of O", "HSE06": 1.2, "DD-r²SCAN": 2.6, "r²SCAN": 2.5}, {"member": "S on a site of O", "HSE06": 6.6, "DD-r²SCAN": 6.3, "r²SCAN": 6.5}], "agreement": {"margin": 0.7, "all methods": {"on_each_member's_sign": {"agree": 3, "disagree": 0}, "on_each_pair's_order": {"agree": 2, "disagree": 0, "too_close_to_tell": 1}}, "DD-r²SCAN against HSE06": {"on_each_member's_sign": {"agree": 3, "disagree": 0}, "on_each_pair's_order": {"agree": 2, "disagree": 0, "too_close_to_tell": 1}, "mean_difference": 0.7, "mean_absolute_difference_as_percent_of_the_mean_size": 27.3, "mean_absolute_difference_in_changes_between_members_as_percent_of_their_mean_size": 31.5}, "r²SCAN against HSE06": {"on_each_member's_sign": {"agree": 3, "disagree": 0}, "on_each_pair's_order": {"agree": 2, "disagree": 0, "too_close_to_tell": 1}, "mean_difference": 0.667, "mean_absolute_difference_as_percent_of_the_mean_size": 22.2, "mean_absolute_difference_in_changes_between_members_as_percent_of_their_mean_size": 25.9}}}]}